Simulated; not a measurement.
{"formula": "HfCuSi", "space_group": "I4/mmm", "property": "orbital make-up of the electronic states", "method": {"name": "r²SCAN, with Löwdin's projections of the states", "program": "our DFT code", "known_error": "In our tests on 61 crystals, our DFT code and VASP agreed within 0.05 eV on a centre and 1 point on a share nine times in ten, but another choice of orbitals often changes a share by 10 to 60% of itself, and typically moves a centre by 0.1 eV, or by 0.3 for an early metal's d and 0.7 for a metal's p."}, "notes": ["Our DFT code projects the states on free atoms' orbitals, made orthogonal by Löwdin's method, and our own script averages over energy, so counts and shares are approximate.", "A shell's centre is the mean energy of the middle 80% of its filled states, over all its element's atoms, and its marks are the means around their 10% and 90% points. Its count includes its share of the bonds, so a formally empty shell has one too.", "Energies are from the Fermi level, and states are counted down to −12 eV, or −17 for Hf 5d and Si 3p. A shell may have gaps between its marks, so its centre is a mean and needn't be a level. Weight in a distant band can pull a mark far out, and the centre too.", "Densities of states are of both spins, and are converged to about 5%, except beside narrow peaks and in dips. Those at the Fermi level are averaged over about 0.1 eV, so beside a steep edge they take in its tail.", "The rest of the states lies in shells that aren't named, such as most elements' outer s, or in no orbital, as between the atoms. Most metals' empty p shells aren't projected on, so their neighbours' counts and shares take in part of that weight.", "These states are calculated without spin–orbit coupling, which would split Hf 5d."], "structure": {"cell": {"a": 3.706, "c": 13.211}, "sites": [["Hf", "4e", 0, 0, 0.1719], ["Cu", "4c", 0, 0.5, 0], ["Si", "4e", 0, 0, 0.3781]], "relaxed_in": "r²SCAN", "starting_structure": "a guess, made by putting other elements into another crystal's structure, and relaxing or resizing it with learned potentials"}, "values": {"filled_shells": {"Hf 5d": {"electrons_per_atom": 3.3, "centre_eV": -2.37, "lower_mark_eV": -6.6, "upper_mark_eV": -0.4}, "Cu 3d": {"electrons_per_atom": 9.7, "centre_eV": -3.68, "lower_mark_eV": -4.9, "upper_mark_eV": -2.3}, "Si 3p": {"electrons_per_atom": 3.2, "centre_eV": -3.53, "lower_mark_eV": -6.5, "upper_mark_eV": -1.2}}, "states_at_the_fermi_level_per_eV_per_atom": 0.28, "mean_states_per_eV_per_atom_in_ranges_from_the_fermi_level": {"−1.5 to 0 eV": 0.53, "−0.3 to 0 eV": 0.38, "0 to 0.3 eV": 0.25, "0 to 1.5 eV": 0.25}, "shares_at_the_fermi_level_percent": {"Hf 5d": 60, "Si 3p": 15, "Cu 3d": 11, "the rest": 14}, "states_at_the_fermi_level_per_eV_per_atom_of_its_element": {"Hf 5d": 0.51, "Cu 3d": 0.093, "Si 3p": 0.13}}, "ground_state": {"method": "r²SCAN", "program": "our DFT code", "energy_above_hull_meV_per_atom": 0, "magnetic_order": "none"}, "notes_on_the_results": {"notes": ["Within 1.5 eV of the Fermi level the density of states, per eV and atom and averaged over about 0.1 eV, is highest (0.83) at the lower end of that range. Within 1.5 eV of the Fermi level it is lowest (0.19) at +1.05 eV."]}, "run_times": {"this_property": ["Our DFT code, r²SCAN single point with density of states (6 atoms, 10×10×10 k-mesh, 18×18×18 k-mesh for the density of states): 12 s on 16 vCPUs (AMD EPYC)."]}}